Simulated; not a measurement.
{"property": "nucleation of a metal on a surface: a small cluster, flat against heaped", "metal": "Rh", "atoms": 6, "substrate": "bare monoclinic ZrO₂(-111)", "series": ["Rh clusters on bare monoclinic ZrO₂(-111), by the number of atoms", "Clusters of 6 atoms on bare monoclinic ZrO₂(-111), by the metal", "Clusters of 6 Rh atoms, by the substrate"], "slab": "The slab was cut from the bulk crystal, with 3 trilayers, of which the lowest is held. Its back is bare and relaxed. Its cell has 108 atoms.", "method": "Plane-wave PAW DFT, with a dipole correction, a 2×2 k-mesh and 0.03 eV of Gaussian smearing, from which the energies are extrapolated to none. r²SCAN+rVV10 (cutoff 570 eV) chose the structures. PBEsol (510 eV) and rev-vdW-DF2 (510 eV) relaxed those again wherever they give a value, with no wider search. All are on r²SCAN+rVV10's lattice. HSE06+D3(BJ) (510 eV) gives single points on r²SCAN+rVV10's structures. In the DFT code each final energy had a search for lower electronic states with collinear spins, which doesn't try every magnetic order. There is no spin–orbit, zero-point or thermal term, and no vibrations were calculated. The free atom is in each method's lowest state, which needn't be the real atom's.", "search": "The learned potentials PET-MAD-S v1.6.0 and PET-OMat-S v1.0.0 (with D3) and a third one relaxed 510 random, grown and altered starts, and any that split or came within 4.3 Å of its periodic image was dropped. r²SCAN+rVV10 at 450 eV on a 1×1 k-mesh shifted off Γ began to relax 25 of their low structures, and went on with 7, of which 2 had the full settings. A potential also chose some of the relaxations' steps, but every structure here ends on DFT's own forces (at most 0.06 eV/Å, or 0.08 in the other relaxed methods).", "definitions": "A cluster is heaped if an atom sits on top of others, or stands over 1.2 Å above one and clearly further from the slab, so an upright one counts. Any other is called flat, and can be tilted, puckered or even three-dimensional. Either may be a saddle. One under which a bond of the slab has parted counts apart, as reacted. Reactions, alloying and defects weren't searched for. But for their difference, the energies are of the lower of flat and heaped, and a positive binding is a gain.", "known_errors": "This method missed our own marks against measurements. In r²SCAN+rVV10, dimers' binding on metals had a median error of 47% (0.09 eV; always guessing the measured median gives 34%), too strong in 6 of 14, with the right sign in 10 of 11 changes over 0.1 eV. Lone atoms' binding, nearly all on metals, had a median error of 26% (0.53 eV; always guessing the measured median gives 15%), too strong in 21 of 26, with the right sign in 48 of 62 changes over 0.1 eV. Whether the flat cluster of six is the lower gave the observed wetting in 50 of 59 pairs, and wrongly said 'wets' in 9 and 'does not wet' in 0, while guessing that metals alone are wetted gets 50. No nitride, silica or passivated face was among these. A search of twice the effort from another seed, on 25 random pairs of this sort, ended over 0.1 eV lower for 8 of 129 structures and as much higher for 1 (by at most 1.2 eV, or 11% of that one's binding against free atoms). It found 6 forms that the first hadn't, and missed 3. With a denser mesh (and a metal one layer thicker) or a wider sheet, the binding per atom of 12 clusters of four against free atoms moved by at most 0.09 eV (2%). Heaped less flat moved by at most 0.11 eV (10% of its mean size), but for one case whose new search missed the lowest heap, by 2.0 eV.", "doubts": ["Some of these results are doubtful; see the notes after them."], "energies_eV": {"heaped less flat, for the whole cluster (positive if flat is lower)": {"r²SCAN+rVV10": -1.14, "PBEsol": -1.51, "rev-vdW-DF2": -1.4, "HSE06+D3(BJ)": -0.89}, "binding per atom, against lone adatoms": {"r²SCAN+rVV10": 1.2, "PBEsol": 1.42, "rev-vdW-DF2": 1.32, "HSE06+D3(BJ)": 0.99}, "binding of the last atom, against a lone adatom": {"r²SCAN+rVV10": 1.36, "PBEsol": 1.74, "rev-vdW-DF2": 1.55}, "energy per atom over the bulk metal": {"r²SCAN+rVV10": 1.88, "PBEsol": 1.96, "rev-vdW-DF2": 1.86}, "binding per atom, against free atoms": {"r²SCAN+rVV10": 3.91, "PBEsol": 4.71, "rev-vdW-DF2": 4.25, "HSE06+D3(BJ)": 3.37}, "binding against two clusters, of 4 and 2 atoms": {"r²SCAN+rVV10": 1.84, "PBEsol": 2.04, "rev-vdW-DF2": 1.94, "HSE06+D3(BJ)": 1.47}, "binding against two clusters, of 3 and 3 atoms": {"r²SCAN+rVV10": 2.48, "PBEsol": 3.37, "rev-vdW-DF2": 3.15}}, "agreement_on_the_sign": {"heaped less flat, for the whole cluster (positive if flat is lower)": "all 4 methods agree", "binding per atom, against lone adatoms": "all 4 methods agree"}, "structures_in_r²SCAN+rVV10": {"surface_cell_ang": [[11.97, 0.0], [-4.98, 11.11]], "flat": {"shape": "planar", "raised_atoms": 0, "distances_between_neighbours_ang": [2.45, 2.48, 2.51, 2.52, 2.54, 2.55, 2.55, 2.59, 2.62], "each_atom's_nearest_in_the_slab_ang": ["O 2.04", "O 2.15", "O 2.30", "O 2.03", "O 2.09", "O 2.02"], "heights_over_the_clean_slab's_highest_atom_but_H_ang": [1.1, 1.34, 0.9, 1.12, 1.21, 1.59], "largest_move_of_a_slab_atom_but_H_ang": 0.71, "bader_charge_e": 0.19, "atoms'_Hirshfeld_moments_muB": [1.0, 1.4, 1.2, 0.5, 1.0, 0.7], "moment_of_the_cell_muB": 6.0, "highest_filled_and_lowest_empty_level_on_the_mesh_from_the_vacuum_eV": [-4.73, -4.2], "binding_within_the_cluster_lifted_off_and_frozen_eV": 14.28, "binding_of_that_frozen_cluster_to_the_slab_eV": 8.03, "distance_to_its_periodic_image_ang": 5.6, "atoms_from_its_middle_ang": ["Rh -1.08 -1.82 -0.11", "Rh 1.16 1.92 0.13", "Rh -1.10 0.68 -0.31", "Rh 1.08 -0.61 -0.10", "Rh -3.30 -0.64 0.00", "Rh 3.24 0.46 0.38"], "nearest_slab_atoms_ang": ["O 4.53 0.12 -1.12", "O 1.87 -1.06 -1.91", "O -1.75 -3.43 -1.16", "O -4.66 -0.89 -1.58", "O 1.74 3.09 -1.58", "O -1.45 1.33 -2.50", "Zr 2.85 1.07 -2.10", "Zr -0.30 -0.55 -2.57", "Zr -3.43 0.75 -2.37", "Zr -3.44 -2.67 -2.14", "O -2.31 -1.13 -2.81", "O -1.23 3.72 -1.18", "Zr -0.12 2.97 -2.66"]}, "heaped": {"shape": "three-dimensional", "raised_atoms": 1, "distances_between_neighbours_ang": [2.45, 2.45, 2.5, 2.5, 2.51, 2.55, 2.56, 2.56, 2.56, 2.57, 3.22], "each_atom's_nearest_in_the_slab_ang": ["O 2.13, O 2.20", "O 2.10", "O 2.17", "O 2.06", "O 2.11", "Zr 4.14"], "heights_over_the_clean_slab's_highest_atom_but_H_ang": [0.63, 1.01, 1.33, 1.57, 0.77, 2.67], "largest_move_of_a_slab_atom_but_H_ang": 0.43, "bader_charge_e": 0.21, "atoms'_Hirshfeld_moments_muB": [0.6, 0.4, 1.2, 0.9, 0.0, 0.8], "moment_of_the_cell_muB": 4.0, "highest_filled_and_lowest_empty_level_on_the_mesh_from_the_vacuum_eV": [-4.44, -3.92], "binding_within_the_cluster_lifted_off_and_frozen_eV": 15.63, "binding_of_that_frozen_cluster_to_the_slab_eV": 7.82, "distance_to_its_periodic_image_ang": 7.5, "atoms_from_its_middle_ang": ["Rh -1.62 1.10 -0.70", "Rh 0.68 -1.13 -0.32", "Rh 0.81 1.41 0.00", "Rh 2.82 0.03 0.24", "Rh -1.86 -1.39 -0.56", "Rh -0.84 -0.02 1.34"], "nearest_slab_atoms_ang": ["O 4.22 -0.31 -1.23", "O 1.61 -1.43 -2.18", "O -2.54 -1.50 -2.55", "O -1.80 0.97 -2.82", "O 1.42 2.67 -1.66", "O -1.65 3.22 -1.28", "Zr 2.55 0.64 -2.22", "O -2.18 -3.84 -1.28", "Zr -0.50 -0.88 -2.70", "Zr -0.42 2.60 -2.83", "Zr -3.78 0.31 -2.49", "Zr -3.82 -3.15 -2.23", "O -4.35 2.42 -1.87", "O -4.91 -1.28 -1.76"]}}, "states_in_HSE06+D3(BJ)": {"flat": {"moment_of_the_cell_muB": 6.0, "highest_filled_and_lowest_empty_level_on_the_mesh_from_the_vacuum_eV": [-5.07, -3.61]}, "heaped": {"moment_of_the_cell_muB": 4.0, "highest_filled_and_lowest_empty_level_on_the_mesh_from_the_vacuum_eV": [-4.88, -3.24]}, "clean slab": {"band_edges_from_the_vacuum_on_a_2x2_mesh_through_Gamma_eV": [-7.54, -2.34]}, "D3's_part_of_heaped_less_flat_which_can_jump_with_coordination_eV": 0.05}, "lone_adatom": {"binding_against_the_free_atom_eV": {"r²SCAN+rVV10": 2.71, "PBEsol": 3.29, "rev-vdW-DF2": 2.93, "HSE06+D3(BJ)": 2.37}, "in_r²SCAN+rVV10": {"each_atom's_nearest_in_the_slab_ang": ["O 2.12, O 2.18"], "heights_over_the_clean_slab's_highest_atom_but_H_ang": [0.45], "largest_move_of_a_slab_atom_but_H_ang": 0.53, "bader_charge_e": 0.09, "atoms'_Hirshfeld_moments_muB": [0.9], "moment_of_the_cell_muB": 1.0, "highest_filled_and_lowest_empty_level_on_the_mesh_from_the_vacuum_eV": [-4.98, -3.17]}}, "free_atom's_unpaired_electrons": {"r²SCAN+rVV10": 3.0, "PBEsol": 3.0, "rev-vdW-DF2": 3.0, "HSE06+D3(BJ)": 3.0}, "bulk_metal_cohesive_energy_eV": {"r²SCAN+rVV10": 5.79, "PBEsol": 6.67, "rev-vdW-DF2": 6.11}, "clean_slab_in_r²SCAN+rVV10": {"band_edges_from_the_vacuum_on_a_2x2_mesh_through_Gamma_eV": [-6.85, -2.73]}, "other_runs": "Those of the lone adatom, the clean slab and the other references are in this pair's record of two atoms, and each smaller cluster's in its own.", "notes_on_the_results": {"doubts": ["With 1 Rh a reacted structure lies lower in r²SCAN+rVV10, so the intact ones that the energies use are only metastable.", "The program questioned the state or energy of the flat cluster in PBEsol (unconfirmed_state)."]}, "run_times": ["relaxations with a learned potential, and not DFT, 5 runs (114 atoms): 2 to 27 s each on one shared H100.", "search for a cluster's structures on the learned potential PET-MAD-S v1.6.0 (114 atoms): 1,094 s on 8 vCPUs (AMD EPYC).", "search for a cluster's structures on the learned potential PET-OMat-S v1.0.0 (114 atoms): 697 s on 8 vCPUs (AMD EPYC).", "r²SCAN+rVV10 points of a first look at a cluster, in the DFT code, 9 runs (114 atoms): 296 to 1,106 s each on 8 vCPUs (AMD EPYC, AMD EPYC 9755, Intel Xeon).", "r²SCAN+rVV10 points of a first look at a cluster (first steps chosen on PET-MAD-S v1.6.0, corrected to them), in the DFT code, 9 runs (114 atoms): 263 to 1,233 s each on 8 vCPUs (AMD EPYC, AMD EPYC 9755, Intel Xeon).", "r²SCAN+rVV10 points of a first look at a cluster (first steps chosen on PET-OMat-S v1.0.0, corrected to them), in the DFT code, 7 runs (114 atoms): 259 to 924 s each on 8 vCPUs (AMD EPYC, Intel Xeon).", "r²SCAN+rVV10 points that relax a cluster (first steps chosen on PET-MAD-S v1.6.0, corrected to them), in the DFT code, 2 runs (114 atoms): 161 to 456 s each on 8 vCPUs (AMD EPYC, Intel Xeon).", "r²SCAN+rVV10 points that relax a cluster (first steps chosen on PET-OMat-S v1.0.0, corrected to them), in the DFT code, 3 runs (114 atoms): 210 to 910 s each on 8 vCPUs (AMD EPYC, AMD EPYC 9755, Intel Xeon).", "r²SCAN+rVV10 points that relax a cluster, in the DFT code, 2 runs (114 atoms): 304 to 391 s each on 8 vCPUs (AMD EPYC, AMD EPYC 9755).", "r²SCAN+rVV10 points that relax a cluster, with the search for lower states (first steps chosen on PET-MAD-S v1.6.0, corrected to them), in the DFT code, 2 runs (114 atoms): 2,253 to 2,280 s each on 16 vCPUs (Intel Xeon).", "PBEsol points that relax a cluster, with the search for lower states (first steps chosen on PET-MAD-S v1.6.0, corrected to them), in the DFT code, 2 runs (114 atoms): 497 to 8,057 s each on 16 vCPUs (AMD EPYC, Intel Xeon).", "rev-vdW-DF2 points that relax a cluster, with the search for lower states (first steps chosen on PET-MAD-S v1.6.0, corrected to them), in the DFT code, 2 runs (114 atoms): 609 to 3,097 s each on 16 vCPUs (Intel Xeon).", "HSE06+D3(BJ) single point of a cluster on its slab, with the search for lower states, in the DFT code, 2 runs (114 atoms): 300 to 522 s each on one H100.", "r²SCAN+rVV10 single points of a cluster lifted off its slab, with the search for lower states, in the DFT code, 2 runs (6 atoms): 671 to 1,033 s each on 8 vCPUs (Intel Xeon)."]}